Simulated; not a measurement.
{"material": "P6/mmm TaB₂(0001) on P6₃mc GaN(10-10)", "family": "metals on semiconductors and insulators", "design": {"substrate": "GaN", "film": "TaB2", "fit": 1}, "method": "One abrupt interface between two stoichiometric slabs in vacuum, at 0 K, with the film strained to the substrate. Indices are on the axes of each space group's standard setting. Each crystal was relaxed beforehand in r²SCAN+rVV10 in VASP. The learned potential PET-MAD ranked its faces and endings, and with D3 chose the arrangement, and but for magnetic metals and some other magnets set the film's thinning and inner displacements and each slab's far face, which DFT holds as they are. r²SCAN+rVV10 in our DFT code (PAW, 480 eV, dipole correction) relaxed up to 6 Å on each side of the interface, and the same atoms of each slab alone, for up to three pairs of endings. The values are those of the pair with the highest work of separation less the cost of its two cuts, which is the potential's less what the bare slabs gain in DFT. Band edges are those of the unstrained bulk crystals in HSE06, plus any spin–orbit shift from r²SCAN in VASP, lined up by the atoms' potentials in each slab's middle, and followed to the interface along any field there.", "check_against_measurements": {"summary": "The barriers were compared with published measurements on 249 pairs, whatever face was measured and with a pair's two barriers related by its measured gap, and were 0.45 eV off for electrons and 0.53 for holes (root mean square), with the largest misses on wide gaps. Their differences between two substrates under one metal beat predicting none, though for electrons only narrowly without the gaps of over 5 eV, but those between two metals on one substrate didn't: they were 0.44 eV off against 0.38, though 70% of those measured at 0.2 eV or more had the right sign. The works were compared with those of 62 pairs, mostly from liquid drops on ceramics or glass and then raised by 28% (the median by which the solid metals' calculated surface energies exceed their liquids' measured surface tensions), and were 0.76 J/m² too high on average, most of all on nitrides, SiC and diamond, and their differences were worse than predicting none (1.04 against 0.54 J/m²). The dipole is unchecked. Where two metals' barriers were calculated to differ by 0.65 eV or more, the measured difference was typically a third of that, so a ranking of metals is the calculation's, and may not hold in real contacts. The 25 electron barriers that were calculated at 0.6 eV or less, with 1.5 eV or more for holes, were 0.5 eV too low on average. About a fifth of the library was added after this comparison: most of its magnets, ordered alloys and semimetals, every crystal of over 24 atoms, and those with Pr, Nd or a noble gas. Eleven electron barriers with those metals, seven of them Cr's, were then 0.77 eV off, or 0.43 without Cr on BN, which was 2.2 eV too low. Three more were stopped unfinished.", "properties": {"electron barrier": {"bar": "missed, with an error in a change of substrate of 0.63 eV, against a bar of 0.40 and 1.31 for predicting no change", "least_change_taken_as_resolved": "0.65 eV"}, "hole barrier": {"bar": "missed, with an error in a change of substrate of 0.80 eV, against a bar of 0.40 and 1.71 for predicting no change", "least_change_taken_as_resolved": "0.8 eV"}}, "failed": {"a barrier's change between two metals on one substrate": "an error of 0.44 eV, against a bar of 0.40 and 0.38 for predicting no change", "work of separation": "an error in a change of 1.04 J/m², against a bar of 0.45 and 0.54 for predicting no change"}}, "known_limit": "Against measurements of liquid metals on crystals with a gap, this method's works of separation did worse than predicting no change. They are those of ideal, clean faces, and can be many times the measured ones, above all on diamond, SiC and nitrides.", "warnings": ["Nothing tests how far the two crystals would react in time, or whether this interface could be grown. Other faces, endings or oxygen contents can give very different values."], "substrate": {"formula": "GaN", "space_group": "P6_3mc", "lattice_lengths_A": [3.182, 3.182, 5.183], "face": "(10-10)", "cells_in_the_ending": 1, "outer_planes_before_relaxing": "GaN, GaN at 0.9 Å, GaN at 2.8 Å", "on_the_relaxed_bare_face": "each element's outermost atom lies at a depth of 0.0 Å for N and 0.2 Å for Ga", "hse06_gap_eV": 3.2, "r2scan_rvv10_gap_without_spin_orbit_coupling_eV": 2.32, "spin_orbit_coupling_included": true, "bare_ionisation_energy_eV": 6.54, "bare_electron_affinity_eV": 3.34}, "film": {"formula": "TaB2", "space_group": "P6/mmm", "lattice_lengths_A": [3.082, 3.082, 3.31], "face": "(0001)", "cells_in_the_ending": 1, "outer_planes_before_relaxing": "Ta, B₂ at 1.7 Å", "on_the_relaxed_bare_face": "each element's outermost atom lies at a depth of 0.0 Å for Ta and 1.5 Å for B", "note": "The lattice lengths are the unstrained crystal's, and the bare levels the strained film's.", "bare_work_function_eV": 4.91}, "fit": "2 cells of TaB₂(0001) on 1 of GaN(10-10), with [11-20] along [1-210], in 16.5 Å² and 52 atoms; the film is strained by +3.3% and −2.9% in the plane and +0.0% along its normal", "values": {"electron_barrier_eV": 1.02, "hole_barrier_eV": 2.18, "work_of_separation_J_per_m2": 3.87, "shortest_distance_across_A": 2.07, "interface_dipole_eV": 0.55}, "standard_errors": {}, "definitions": {"electron_barrier_eV": "The substrate's conduction edge less the Fermi level.", "hole_barrier_eV": "The Fermi level less the substrate's valence edge.", "work_of_separation_J_per_m2": "The energy to part the interface into two relaxed slabs, with the film still strained.", "shortest_distance_across_A": "The shortest distance between an atom of the substrate and one of the film.", "interface_dipole_eV": "How far joining raises the film's levels against the substrate's, from where a common vacuum level puts them."}, "search": ["the learned potential PET-MAD, with D3's dispersion, relaxed 32 placings of 2 pairs of endings, and has a work of separation of 3.98 J/m² for this one", "GaN ends, before relaxing and in one cell of its face, in GaN, GaN at 0.9 Å, GaN at 2.8 Å", "TaB₂ ends, before relaxing and in one cell of its face, in Ta, B₂ at 1.7 Å"], "other_endings": ["in the same DFT with TaB₂ ending in B₂, Ta at 1.7 Å, which ranks 1.22 J/m² behind: electron barrier 1.07 eV, hole barrier 2.13 eV, dipole +1.90 eV and work of separation 2.61 J/m², with a bare work function of 6.31 eV for TaB₂ and B–N nearest across (its joined cell's furthest atom, of B, moved 0.31 Å)"], "bonding": "shortest distance across 2.07 Å (Ta–N, the film's atom first); contacts within 1.17 times their covalent radii and 0.7 Å of both atoms' shortest: Ta–N 6.1 per nm² at 2.07 Å, Ta–Ga 12.1 per nm² at 2.82 Å", "structure": {"cell_A": [[3.182, 0.0, 0.0], [0.0, 5.183, 0.0], [0.0, 0.0, 44.8]], "symbols": "Ga N Ga N Ga N Ga N Ga N Ga N Ga N Ga N Ga N Ga N Ga N Ga N Ga N Ga N B B Ta B B Ta B B Ta B B Ta B B Ta B B Ta B B Ta B B Ta", "substrate_atoms": 28, "positions_from_the_learned_potential_A": [[3.18, 5.01, 7.17], [0.0, 3.22, 6.91], [1.59, 2.61, 7.71], [1.59, 0.66, 7.79], [1.59, 5.16, 9.69], [1.59, 3.22, 9.63], [0.0, 2.61, 10.54], [3.18, 0.65, 10.55], [3.18, 5.18, 12.39], [3.18, 3.23, 12.39], [1.59, 2.59, 13.31], [1.59, 0.64, 13.31], [1.59, 5.18, 15.15], [1.59, 3.23, 15.15], [0.0, 2.59, 16.06], [0.0, 0.64, 16.06], [3.18, 5.18, 17.9], [3.18, 3.23, 17.9], [1.59, 2.59, 18.82], [1.59, 0.64, 18.82], [1.59, 0.0, 20.64], [1.59, 3.23, 20.66], [0.0, 2.59, 21.55], [0.0, 0.64, 21.57], [0.0, 0.01, 23.4], [0.0, 3.25, 23.4], [1.59, 2.65, 24.34], [1.59, 0.65, 24.29], [0.0, 1.51, 37.89], [1.59, 2.38, 37.89], [3.18, 3.24, 36.26], [3.18, 1.52, 34.63], [1.59, 2.38, 34.63], [3.18, 3.24, 32.99], [3.18, 1.52, 31.33], [1.59, 2.38, 31.33], [3.18, 3.24, 29.68], [3.18, 1.5, 28.02], [1.59, 2.36, 28.05], [3.18, 3.25, 26.56], [1.59, 4.1, 37.89], [0.0, 4.97, 37.89], [1.59, 0.65, 36.26], [1.59, 4.11, 34.63], [3.18, 4.97, 34.63], [1.59, 0.65, 32.99], [1.59, 4.11, 31.33], [3.18, 4.97, 31.33], [1.59, 0.65, 29.7], [1.59, 4.12, 28.05], [3.18, 4.98, 28.03], [1.59, 0.64, 26.33]], "relaxed_positions_A": [[3.18, 5.01, 7.17], [0.0, 3.22, 6.91], [1.59, 2.61, 7.71], [1.59, 0.66, 7.79], [1.59, 5.16, 9.69], [1.59, 3.22, 9.63], [0.0, 2.61, 10.54], [3.18, 0.65, 10.55], [3.18, 5.18, 12.39], [3.18, 3.23, 12.39], [1.59, 2.59, 13.31], [1.59, 0.64, 13.31], [1.59, 5.18, 15.15], [1.59, 3.23, 15.15], [0.0, 2.59, 16.06], [0.0, 0.64, 16.06], [3.18, 5.18, 17.9], [3.18, 3.23, 17.9], [1.59, 2.59, 18.82], [1.59, 0.64, 18.82], [1.59, -0.0, 20.66], [1.59, 3.23, 20.65], [-0.0, 2.59, 21.56], [-0.0, 0.64, 21.57], [-0.0, 0.01, 23.41], [-0.0, 3.25, 23.39], [1.59, 2.65, 24.36], [1.59, 0.66, 24.29], [0.0, 1.51, 37.95], [1.59, 2.38, 37.95], [3.18, 3.24, 36.32], [3.18, 1.52, 34.68], [1.59, 2.38, 34.68], [3.18, 3.24, 33.04], [3.18, 1.52, 31.39], [1.59, 2.38, 31.39], [3.18, 3.24, 29.72], [3.18, 1.51, 28.05], [1.59, 2.36, 28.06], [3.18, 3.25, 26.61], [1.59, 4.1, 37.95], [0.0, 4.97, 37.95], [1.59, 0.65, 36.32], [1.59, 4.11, 34.68], [3.18, 4.97, 34.68], [1.59, 0.65, 33.04], [1.59, 4.11, 31.39], [3.18, 4.97, 31.39], [1.59, 0.66, 29.73], [1.59, 4.12, 28.07], [3.18, 4.98, 28.06], [1.59, 0.63, 26.36]], "largest_force_eV_per_A": 0.049}, "run_times": ["structure search with the learned potential PET-MAD and D3 (52 atoms): 109 s on 16 vCPUs (AMD EPYC).", "r²SCAN+rVV10 potentials and edges of a bulk crystal in our DFT code (4 atoms): 6 s on 16 vCPUs (Intel Xeon).", "HSE06 band edges of a bulk crystal in our DFT code (4 atoms): 9 s on 16 vCPUs (Intel Xeon).", "r²SCAN+rVV10 relaxation of a slab in our DFT code, 5 runs (24 to 52 atoms): 28 to 124 s each on 16 vCPUs (AMD EPYC).", "r²SCAN+rVV10 single point of a slab in our DFT code, 5 runs (24 to 52 atoms): 13 to 69 s each on 16 vCPUs (AMD EPYC)."]}